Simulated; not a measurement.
{"series": "Diffusion of Mg in place of Al, with one Al vacancy, along grain boundaries of CoAl (CsCl type)", "what_changes": "the boundary", "about": "These values are gathered from the members' own records, and the series may have further members that aren't given here. A pair of members is compared in the methods that have both. The methods disagree on it if two put it in opposite orders, each by more than any stated margin, and it's otherwise too close to tell if one is within that margin. Signs are counted likewise. A percentage is null where the mean size is within the margin. Agreement between methods doesn't show that they're right.", "quantities": [{"quantity": "migration barrier in the easiest direction, in eV", "methods_and_checks": ["Each migration barrier counts from the lowest state in its own cell, so a boundary that binds the mover can have a higher one than the crystal and still carry more. A migration barrier leaves out the cost of forming the defect. Antisites weren't sought beside a guest, while one of the host's own defects stands for any small group that was found with that atom less or more. Too few measurements could be compared to pass or fail our migration barriers in conducting compounds. The mean error of r²SCAN was 1.56 eV for 3 loosely measured activation energies of guests in films of TiN (205% of their size, with all of ours too high). Such measurements disagree widely, and a film may have open gaps between its grains."], "members": [{"member": "Σ3 (112)[1-10] symmetric tilt boundary"}, {"member": "Σ5 (310)[001] symmetric tilt boundary"}]}, {"quantity": "segregation energy of the lowest state, in eV (negative where it's bound)", "methods_and_checks": ["Each migration barrier counts from the lowest state in its own cell, so a boundary that binds the mover can have a higher one than the crystal and still carry more. A migration barrier leaves out the cost of forming the defect. Antisites weren't sought beside a guest, while one of the host's own defects stands for any small group that was found with that atom less or more. Too few measurements could be compared to pass or fail our migration barriers in conducting compounds. The mean error of r²SCAN was 1.56 eV for 3 loosely measured activation energies of guests in films of TiN (205% of their size, with all of ours too high). Such measurements disagree widely, and a film may have open gaps between its grains. "], "members": [{"member": "Σ3 (112)[1-10] symmetric tilt boundary"}, {"member": "Σ5 (310)[001] symmetric tilt boundary"}]}, {"quantity": "migration barrier in the easiest direction less the perfect crystal's, in eV", "methods_and_checks": ["Each migration barrier counts from the lowest state in its own cell, so a boundary that binds the mover can have a higher one than the crystal and still carry more. A migration barrier leaves out the cost of forming the defect. Antisites weren't sought beside a guest, while one of the host's own defects stands for any small group that was found with that atom less or more. Too few measurements could be compared to pass or fail our migration barriers in conducting compounds. The mean error of r²SCAN was 1.56 eV for 3 loosely measured activation energies of guests in films of TiN (205% of their size, with all of ours too high). Such measurements disagree widely, and a film may have open gaps between its grains."], "members": [{"member": "Σ3 (112)[1-10] symmetric tilt boundary"}, {"member": "Σ5 (310)[001] symmetric tilt boundary"}]}, {"quantity": "activation energy of that mover's dilute flux in the easiest direction less the perfect crystal's, in eV (with the segregation energy counted)", "methods_and_checks": ["Each migration barrier counts from the lowest state in its own cell, so a boundary that binds the mover can have a higher one than the crystal and still carry more. A migration barrier leaves out the cost of forming the defect. Antisites weren't sought beside a guest, while one of the host's own defects stands for any small group that was found with that atom less or more. Too few measurements could be compared to pass or fail our migration barriers in conducting compounds. The mean error of r²SCAN was 1.56 eV for 3 loosely measured activation energies of guests in films of TiN (205% of their size, with all of ours too high). Such measurements disagree widely, and a film may have open gaps between its grains. "], "members": [{"member": "Σ3 (112)[1-10] symmetric tilt boundary"}, {"member": "Σ5 (310)[001] symmetric tilt boundary"}]}]}